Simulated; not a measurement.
{"property": "nucleation of a metal on a surface: a small cluster, flat against heaped", "metal": "In", "atoms": 6, "substrate": "Si(111), with one H on each top Si atom", "series": ["In clusters on Si(111), with one H on each top Si atom, by the number of atoms", "Clusters of 6 atoms on Si(111), with one H on each top Si atom, by the metal", "Clusters of 6 In atoms, by the substrate"], "slab": "The slab was cut from the bulk crystal, with 3 bilayers and an H-capped back. The lowest bilayer and its H are held. Its cell has 72 atoms.", "method": "Plane-wave PAW DFT, with a dipole correction, a 2×2 k-mesh and 0.03 eV of Gaussian smearing, from which the energies are extrapolated to none. r²SCAN+rVV10 (cutoff 510 eV) chose the structures. PBEsol (510 eV) and rev-vdW-DF2 (510 eV) relaxed those again wherever they give a value, with no wider search. All are on r²SCAN+rVV10's lattice. HSE06+D3(BJ) (510 eV) gives single points on r²SCAN+rVV10's structures. In the DFT code each final energy had a search for lower electronic states with collinear spins, which doesn't try every magnetic order. There is no spin–orbit, zero-point or thermal term, and no vibrations were calculated. The free atom is in each method's lowest state, which needn't be the real atom's.", "search": "The learned potentials PET-MAD-S v1.6.0 and PET-OMat-S v1.0.0 (with D3) and a third one relaxed 490 random, grown and altered starts, and any that split or came within 4.3 Å of its periodic image was dropped. r²SCAN+rVV10 at 450 eV on a 1×1 k-mesh shifted off Γ began to relax 20 of their low structures, and went on with 8, of which 5 had the full settings. A potential also chose some of the relaxations' steps, but every structure here ends on DFT's own forces (at most 0.06 eV/Å, or 0.08 in the other relaxed methods).", "definitions": "A cluster is heaped if an atom sits on top of others, or stands over 1.2 Å above one and clearly further from the slab, so an upright one counts. Any other is called flat, and can be tilted, puckered or even three-dimensional. Either may be a saddle. One under which a bond of the slab has parted counts apart, as reacted. Reactions, alloying and defects weren't searched for. But for their difference, the energies are of the lower of flat and heaped, and a positive binding is a gain.", "known_errors": "This method missed our own marks against measurements. In r²SCAN+rVV10, dimers' binding on metals had a median error of 47% (0.09 eV; always guessing the measured median gives 34%), too strong in 6 of 14, with the right sign in 10 of 11 changes over 0.1 eV. Lone atoms' binding, nearly all on metals, had a median error of 26% (0.53 eV; always guessing the measured median gives 15%), too strong in 21 of 26, with the right sign in 48 of 62 changes over 0.1 eV. Whether the flat cluster of six is the lower gave the observed wetting in 50 of 59 pairs, and wrongly said 'wets' in 9 and 'does not wet' in 0, while guessing that metals alone are wetted gets 50. No nitride, silica or passivated face was among these. A search of twice the effort from another seed, on 25 random pairs of this sort, ended over 0.1 eV lower for 8 of 129 structures and as much higher for 1 (by at most 1.2 eV, or 11% of that one's binding against free atoms). It found 6 forms that the first hadn't, and missed 3. With a denser mesh (and a metal one layer thicker) or a wider sheet, the binding per atom of 12 clusters of four against free atoms moved by at most 0.09 eV (2%). Heaped less flat moved by at most 0.11 eV (10% of its mean size), but for one case whose new search missed the lowest heap, by 2.0 eV.", "doubts": ["Some of these results are doubtful; see the notes after them."], "energies_eV": {"heaped less flat, for the whole cluster (positive if flat is lower)": {"r²SCAN+rVV10": -0.59, "rev-vdW-DF2": -0.57, "HSE06+D3(BJ)": -0.23}, "binding per atom, against lone adatoms": {"r²SCAN+rVV10": 0.97, "PBEsol": 0.76, "rev-vdW-DF2": 0.86, "HSE06+D3(BJ)": 0.76}, "binding of the last atom, against a lone adatom": {"r²SCAN+rVV10": 1.7, "PBEsol": 1.57, "rev-vdW-DF2": 1.56}, "binding per atom, against free atoms": {"r²SCAN+rVV10": 1.73, "PBEsol": 1.85, "rev-vdW-DF2": 1.65, "HSE06+D3(BJ)": 1.73}, "binding against two clusters, of 4 and 2 atoms": {"r²SCAN+rVV10": 2.31, "PBEsol": 2.25, "rev-vdW-DF2": 2.1, "HSE06+D3(BJ)": 1.8}, "binding against two clusters, of 3 and 3 atoms": {"r²SCAN+rVV10": 2.93, "PBEsol": 2.5, "rev-vdW-DF2": 2.68}}, "agreement_on_the_sign": {"heaped less flat, for the whole cluster (positive if flat is lower)": "all 3 methods agree", "binding per atom, against lone adatoms": "all 4 methods agree"}, "changes_of_form": ["In PBEsol the flat cluster reacted with the surface.", "Of the flat structures that r²SCAN+rVV10 followed, 3 reacted with the surface. So the one that is given may be barely stable, or a saddle."], "reacted_over_the_lowest_intact_in_r²SCAN+rVV10_eV": 0.02, "structures_in_r²SCAN+rVV10": {"surface_cell_ang": [[11.53, 0.0], [-5.77, 9.99]], "flat": {"shape": "planar", "raised_atoms": 0, "distances_between_neighbours_ang": [2.95, 2.95, 3.04, 3.05, 3.11, 3.13, 3.15, 3.49, 3.55], "each_atom's_nearest_in_the_slab_ang": ["H 2.37", "H 2.28", "H 2.54, H 2.75", "H 2.22", "H 2.35", "H 2.43"], "heights_over_the_clean_slab's_highest_atom_but_H_ang": [3.39, 3.46, 3.3, 2.92, 3.55, 3.28], "largest_move_of_a_slab_atom_but_H_ang": 0.06, "bader_charge_e": 0.61, "atoms'_Hirshfeld_moments_muB": [0.0, 0.0, 0.0, 0.0, 0.0, 0.0], "moment_of_the_cell_muB": 0.0, "highest_filled_and_lowest_empty_level_on_the_mesh_from_the_vacuum_eV": [-3.76, -3.48], "binding_within_the_cluster_lifted_off_and_frozen_eV": 8.52, "binding_of_that_frozen_cluster_to_the_slab_eV": 1.25, "distance_to_its_periodic_image_ang": 5.3, "atoms_from_its_middle_ang": ["In 0.91 -0.20 0.07", "In -1.84 -2.44 0.14", "In -2.16 0.49 -0.01", "In -0.55 2.93 -0.40", "In 2.45 2.43 0.24", "In 1.19 -3.22 -0.04"], "nearest_slab_atoms_ang": ["H -0.53 1.23 -1.82", "H -2.54 -1.54 -1.83", "H 3.28 1.62 -1.81", "H 1.23 -1.58 -1.83", "H -0.63 -5.02 -1.81", "H -4.49 1.65 -1.80", "H 1.37 5.06 -1.80", "H 3.21 -4.98 -1.79", "Si -0.61 1.65 -3.33"]}, "heaped": {"shape": "three-dimensional", "raised_atoms": 2, "distances_between_neighbours_ang": [2.85, 2.85, 2.88, 2.89, 2.9, 2.91, 2.91, 3.3, 3.36], "each_atom's_nearest_in_the_slab_ang": ["H 2.73", "H 2.63, H 2.94", "H 4.59", "H 4.33", "H 2.63, H 2.95", "H 2.75"], "heights_over_the_clean_slab's_highest_atom_but_H_ang": [3.7, 3.24, 6.02, 5.56, 3.28, 3.72], "largest_move_of_a_slab_atom_but_H_ang": 0.07, "bader_charge_e": 0.3, "atoms'_Hirshfeld_moments_muB": [0.0, 0.0, 0.0, 0.0, 0.0, 0.0], "moment_of_the_cell_muB": 0.0, "highest_filled_and_lowest_empty_level_on_the_mesh_from_the_vacuum_eV": [-4.38, -3.81], "binding_within_the_cluster_lifted_off_and_frozen_eV": 9.56, "binding_of_that_frozen_cluster_to_the_slab_eV": 0.81, "distance_to_its_periodic_image_ang": 7.6, "atoms_from_its_middle_ang": ["In -1.64 1.59 -0.55", "In -1.67 -1.22 -1.01", "In -0.01 1.07 1.77", "In -0.02 -1.80 1.31", "In 1.68 -1.23 -0.98", "In 1.66 1.59 -0.53"], "nearest_slab_atoms_ang": ["H 0.02 -0.10 -2.67", "H -1.93 3.19 -2.76", "H 1.92 3.18 -2.76", "H -1.95 -3.58 -2.75", "H 1.94 -3.58 -2.75", "H -4.01 -0.14 -2.78", "H 3.99 -0.14 -2.78"]}, "reacted": {"shape": "three-dimensional", "distances_between_neighbours_ang": [2.96, 2.98, 3.01, 3.07, 3.1, 3.11, 3.28, 3.29, 3.4], "each_atom's_nearest_in_the_slab_ang": ["H 2.26", "H 2.02, H 2.23", "H 2.05, Si 2.62", "H 2.33", "H 2.18, H 2.29", "H 2.31"], "heights_over_the_clean_slab's_highest_atom_but_H_ang": [3.49, 3.52, 2.73, 3.7, 3.62, 3.66], "slab_bonds_parted": {"H–Si": 1}, "largest_move_of_a_slab_atom_but_H_ang": 0.13, "bader_charge_e": 1.0, "atoms'_Hirshfeld_moments_muB": [0.0, 0.0, 0.0, 0.0, 0.0, 0.0], "moment_of_the_cell_muB": 0.0, "highest_filled_and_lowest_empty_level_on_the_mesh_from_the_vacuum_eV": [-4.01, -3.59], "distance_to_its_periodic_image_ang": 5.3, "atoms_from_its_middle_ang": ["In 0.97 2.47 0.04", "In 2.61 -0.02 0.07", "In -0.70 -0.03 -0.72", "In -1.96 2.85 0.24", "In 1.10 -2.62 0.17", "In -2.01 -2.65 0.20"], "nearest_slab_atoms_ang": ["H 1.15 -0.83 -1.07", "H 3.51 0.04 -1.97", "H 1.50 3.41 -1.95", "H 1.49 -3.36 -1.96", "H -2.36 -3.37 -1.96", "H -2.40 3.38 -1.98", "Si -0.50 0.03 -3.33"]}}, "states_in_HSE06+D3(BJ)": {"flat": {"moment_of_the_cell_muB": 0.0, "highest_filled_and_lowest_empty_level_on_the_mesh_from_the_vacuum_eV": [-3.74, -3.28]}, "heaped": {"moment_of_the_cell_muB": 0.0, "highest_filled_and_lowest_empty_level_on_the_mesh_from_the_vacuum_eV": [-4.4, -3.63]}, "clean slab": {"band_edges_from_the_vacuum_on_a_3x3_mesh_through_Gamma_eV": [-5.15, -3.44]}, "D3's_part_of_heaped_less_flat_which_can_jump_with_coordination_eV": 0.61}, "lone_adatom": {"binding_against_the_free_atom_eV": {"r²SCAN+rVV10": 0.76, "PBEsol": 1.09, "rev-vdW-DF2": 0.79, "HSE06+D3(BJ)": 0.97}, "in_r²SCAN+rVV10": {"each_atom's_nearest_in_the_slab_ang": ["H 2.55, H 2.55, H 2.56"], "heights_over_the_clean_slab's_highest_atom_but_H_ang": [2.26], "largest_move_of_a_slab_atom_but_H_ang": 0.06, "bader_charge_e": 0.49, "atoms'_Hirshfeld_moments_muB": [0.3], "moment_of_the_cell_muB": 1.0, "highest_filled_and_lowest_empty_level_on_the_mesh_from_the_vacuum_eV": [-3.39, -3.23]}}, "free_atom's_unpaired_electrons": {"r²SCAN+rVV10": 1.0, "PBEsol": 1.0, "rev-vdW-DF2": 1.0, "HSE06+D3(BJ)": 1.0}, "clean_slab_in_r²SCAN+rVV10": {"band_edges_from_the_vacuum_on_a_3x3_mesh_through_Gamma_eV": [-4.92, -3.63]}, "other_runs": "Those of the lone adatom, the clean slab and the other references are in this pair's record of two atoms, and each smaller cluster's in its own.", "notes_on_the_results": {"doubts": ["With 4, 5 and 6 In a learned potential gave a lower structure that came too near its periodic image, such as an endless chain, so a larger cell may hold a lower and longer shape.", "With 2, 3, 4 and 5 In a reacted structure lies lower in r²SCAN+rVV10, so the intact ones that the energies use are only metastable.", "The program questioned the state or energy of the lone adatom in HSE06+D3(BJ) (dispersion_reference_change) and the flat cluster in HSE06+D3(BJ) (dispersion_reference_change)."]}, "run_times": ["relaxations with a learned potential, and not DFT, 5 runs (78 atoms): 1 to 7 s each on one shared H100.", "search for a cluster's structures on the learned potential PET-MAD-S v1.6.0 (78 atoms): 502 s on 8 vCPUs (AMD EPYC).", "search for a cluster's structures on the learned potential PET-OMat-S v1.0.0 (78 atoms): 417 s on 8 vCPUs (AMD EPYC).", "r²SCAN+rVV10 points of a first look at a cluster, in the DFT code, 8 runs (78 atoms): 65 to 176 s each on 8 vCPUs (AMD EPYC, AMD EPYC 9755, Intel Xeon).", "r²SCAN+rVV10 points of a first look at a cluster (first steps chosen on PET-MAD-S v1.6.0, corrected to them), in the DFT code, 7 runs (78 atoms): 108 to 480 s each on 8 vCPUs (AMD EPYC 9755, Intel Xeon).", "r²SCAN+rVV10 points of a first look at a cluster (first steps chosen on PET-OMat-S v1.0.0, corrected to them), in the DFT code, 5 runs (78 atoms): 94 to 336 s each on 8 vCPUs (AMD EPYC, AMD EPYC 9755, Intel Xeon).", "r²SCAN+rVV10 points that relax a cluster (first steps chosen on PET-OMat-S v1.0.0, corrected to them), in the DFT code (78 atoms): 66 s on 8 vCPUs (AMD EPYC).", "r²SCAN+rVV10 points that relax a cluster (first steps chosen on PET-MAD-S v1.6.0, corrected to them), in the DFT code, 5 runs (78 atoms): 39 to 293 s each on 8 vCPUs (AMD EPYC 9755, Intel Xeon).", "r²SCAN+rVV10 points that relax a cluster, in the DFT code, 2 runs (78 atoms): 26 to 35 s each on 8 vCPUs (AMD EPYC 9755, Intel Xeon).", "r²SCAN+rVV10 points that relax a cluster, with the search for lower states, in the DFT code (78 atoms): 204 s on 16 vCPUs (Intel Xeon 6975P-C).", "r²SCAN+rVV10 points that relax a cluster, with the search for lower states (first steps chosen on PET-OMat-S v1.0.0, corrected to them), in the DFT code (78 atoms): 301 s on 16 vCPUs (Intel Xeon).", "r²SCAN+rVV10 points that relax a cluster, with the search for lower states (first steps chosen on PET-MAD-S v1.6.0, corrected to them), in the DFT code, 3 runs (78 atoms): 142 to 255 s each on 16 vCPUs (AMD EPYC, Intel Xeon, Intel Xeon 6975P-C).", "PBEsol points that relax a cluster, with the search for lower states, in the DFT code, 2 runs (78 atoms): 134 to 155 s each on 16 vCPUs (AMD EPYC, Intel Xeon 6975P-C).", "rev-vdW-DF2 points that relax a cluster, with the search for lower states, in the DFT code (78 atoms): 250 s on 16 vCPUs (Intel Xeon).", "HSE06+D3(BJ) single point of a cluster on its slab, with the search for lower states, in the DFT code, 2 runs (78 atoms): 846 to 1,367 s each on 32 vCPUs (AMD EPYC 9755, Intel Xeon).", "r²SCAN+rVV10 single points of a cluster lifted off its slab, with the search for lower states, in the DFT code, 2 runs (6 atoms): 122 to 328 s each on 8 vCPUs (AMD EPYC, Intel Xeon).", "PBEsol points that relax a cluster, with the search for lower states (first steps chosen on PET-MAD-S v1.6.0, corrected to them), in the DFT code (78 atoms): 125 s on 16 vCPUs (AMD EPYC).", "rev-vdW-DF2 points that relax a cluster, with the search for lower states (first steps chosen on PET-MAD-S v1.6.0, corrected to them), in the DFT code (78 atoms): 320 s on 16 vCPUs (Intel Xeon)."]}